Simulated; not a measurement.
{"material": "F-43m ZnTe(110) on Fm-3m CaF₂(110)", "family": "junctions of semiconductors and insulators", "design": {"substrate": "CaF2", "film": "ZnTe", "fit": 1}, "method": "One abrupt interface between two stoichiometric slabs in vacuum, at 0 K, with the film strained to the substrate. Each crystal was relaxed beforehand in r²SCAN+rVV10 in VASP. The learned potential PET-MAD ranked its faces and endings, and with D3 chose the arrangement, and but for a ferromagnet set the film's thinning and inner displacements and each slab's far face, which DFT holds as they are. r²SCAN+rVV10 in our DFT code (PAW, 480 eV, dipole correction) relaxed up to 6 Å on each side of the interface, and the same atoms of each slab alone, for up to three pairs of endings. The values are those of the pair with the highest work of separation less what its two cuts cost in the potential. Band edges are those of the unstrained bulk crystals in HSE06, plus any spin–orbit shift from r²SCAN in VASP, lined up by the atoms' potentials in each slab's middle, and followed to the interface along any field there.", "check_against_measurements": {"summary": "The valence offsets were compared with published measurements on 103 pairs, whatever face was measured, and the conduction offsets on 40, many of them derived from measured gaps. They were 0.91 and 0.93 eV off (root mean square). Half of the valence offsets were within 0.38 eV, but 19 missed by over 1 eV, and the worst by 3.9 eV. Sorted afterwards, those with a face that is said to be made neutral by a partly filled plane, or with a warning of a field, did no better than predicting no change, and those with a gap of over 6 eV were about 1.2 eV off. The work and the dipole are unchecked. About a fifth of the library was added after this comparison: most of its magnets, ordered alloys and semimetals, every crystal of over 24 atoms, and those with Pr, Nd or a noble gas.", "properties": {"valence offset": {"bar": "missed, with a mean error in a change of 0.92 eV, against a bar of 0.35 and 1.76 for predicting no change", "least_change_taken_as_resolved": "0.95 eV"}, "conduction offset": {"bar": "missed, with a mean error in a change of 0.70 eV, against a bar of 0.35 and 1.42 for predicting no change", "least_change_taken_as_resolved": "0.95 eV"}}}, "warnings": ["Nothing tests whether the two crystals would react, or whether this interface could be grown. Other faces, endings or oxygen contents can give very different values."], "caution": "Some of these results are doubtful; see the notes after them.", "substrate": {"formula": "CaF2", "space_group": "Fm-3m", "lattice_lengths_A": [5.427, 5.427, 5.427], "face": "(110)", "cells_in_the_ending": 1, "outer_planes_before_relaxing": "CaF₂, CaF₂ at 1.9 Å", "hse06_gap_eV": 9.49, "spin_orbit_coupling_included": false, "bare_ionisation_energy_eV": 8.78, "bare_electron_affinity_eV": -0.71}, "film": {"formula": "ZnTe", "space_group": "F-43m", "lattice_lengths_A": [6.085, 6.085, 6.085], "face": "(110)", "cells_in_the_ending": 1, "outer_planes_before_relaxing": "ZnTe, ZnTe at 2.2 Å", "hse06_gap_eV": 2.03, "spin_orbit_coupling_included": true, "bare_ionisation_energy_eV": 5.38, "bare_electron_affinity_eV": 3.35}, "fit": "3 cells of ZnTe(110) on 4 of CaF₂(110), with [1-1-2] along [1-10], in 83.3 Å² and 174 atoms; the film is strained by +3.0% and +3.0% in the plane and −1.8% along its normal", "values": {"valence_offset_eV": 5.3, "conduction_offset_eV": -2.16, "work_of_separation_J_per_m2": 0.25, "shortest_distance_across_A": 1.94, "interface_dipole_eV": 1.9, "alignment": "straddling (type I), with the lower conduction edge in ZnTe and the higher valence edge in ZnTe"}, "standard_errors": {}, "definitions": {"valence_offset_eV": "The film's valence edge less the substrate's.", "conduction_offset_eV": "The film's conduction edge less the substrate's.", "work_of_separation_J_per_m2": "The energy to part the interface into two relaxed slabs, with the film still strained.", "shortest_distance_across_A": "The shortest distance between an atom of the substrate and one of the film.", "interface_dipole_eV": "How far joining raises the film's levels against the substrate's, from where a common vacuum level puts them."}, "search": ["the learned potential PET-MAD, with D3's dispersion, relaxed 32 placings, and has a work of separation of 0.38 J/m² for this one", "CaF₂ ends, before relaxing and in one cell of its face, in CaF₂, CaF₂ at 1.9 Å", "ZnTe ends, before relaxing and in one cell of its face, in ZnTe, ZnTe at 2.2 Å"], "other_endings": [], "bonding": "shortest distance across 1.94 Å (Zn–F, the film's atom first); contacts within 1.17 times their covalent radii and 0.7 Å of both atoms' shortest: Zn–F 2.4 per nm² at 1.94–2.03 Å, Te–Ca 3.6 per nm² at 3.16–3.50 Å", "structure": {"cell_A": [[7.675, 0.0, 0.0], [0.0, 10.854, 0.0], [0.0, 0.0, 50.4]], "symbols": "Ca F F Ca F F Ca F F Ca F F Ca F F Ca F F Ca F F Ca F F Ca F F Ca F F Ca F F Ca F F Ca F F Ca F F Ca F F Ca F F Ca F F Ca F F Ca F F Ca F F Ca F F Ca F F Ca F F Ca F F Ca F F Ca F F Ca F F Ca F F Ca F F Ca F F Ca F F Ca F F Ca F F Ca F F Ca F F Ca F F Ca F F Ca F F Ca F F Ca F F Zn Te Zn Te Zn Te Zn Te Zn Te Zn Te Zn Te Zn Te Zn Te Zn Te Zn Te Zn Te Zn Te Zn Te Zn Te Zn Te Zn Te Zn Te Zn Te Zn Te Zn Te Zn Te Zn Te Zn Te Zn Te Zn Te Zn Te", "substrate_atoms": 120, "positions_from_the_learned_potential_A": [[1.92, 2.71, 6.77], [0.0, 4.0, 6.59], [0.0, 1.43, 6.59], [0.0, 10.85, 8.44], [1.92, 1.35, 8.55], [1.92, 4.08, 8.55], [1.92, 2.71, 10.47], [0.0, 4.07, 10.43], [0.0, 1.35, 10.43], [0.0, 0.0, 12.36], [1.92, 1.36, 12.36], [1.92, 4.07, 12.36], [1.92, 2.71, 14.28], [0.0, 4.07, 14.28], [0.0, 1.36, 14.28], [0.0, 0.0, 16.2], [1.92, 1.36, 16.2], [1.92, 4.07, 16.2], [1.92, 2.71, 18.12], [0.0, 4.07, 18.12], [0.0, 1.36, 18.12], [7.65, 10.84, 20.04], [1.93, 1.33, 20.13], [1.91, 4.05, 20.05], [1.91, 2.64, 22.01], [7.66, 4.01, 21.89], [7.5, 1.27, 22.08], [0.14, 10.72, 23.93], [1.94, 1.15, 23.73], [1.91, 4.04, 23.74], [1.92, 8.14, 6.77], [0.0, 9.43, 6.59], [0.0, 6.85, 6.59], [0.0, 5.43, 8.44], [1.92, 6.78, 8.55], [1.92, 9.5, 8.55], [1.92, 8.14, 10.47], [0.0, 9.5, 10.43], [0.0, 6.78, 10.43], [0.0, 5.43, 12.36], [1.92, 6.78, 12.36], [1.92, 9.5, 12.36], [1.92, 8.14, 14.28], [0.0, 9.5, 14.28], [0.0, 6.78, 14.28], [0.0, 5.43, 16.2], [1.92, 6.78, 16.2], [1.92, 9.5, 16.2], [1.92, 8.14, 18.12], [0.0, 9.5, 18.12], [0.0, 6.78, 18.12], [0.01, 5.42, 20.01], [1.91, 6.78, 20.01], [1.92, 9.52, 20.02], [1.92, 8.16, 21.85], [0.0, 9.43, 21.96], [0.18, 6.7, 22.12], [7.62, 5.21, 23.83], [1.98, 6.18, 25.04], [1.99, 9.29, 23.8], [5.76, 2.71, 6.77], [3.84, 4.0, 6.59], [3.84, 1.43, 6.59], [3.84, 10.85, 8.44], [5.76, 1.35, 8.55], [5.76, 4.08, 8.55], [5.76, 2.71, 10.47], [3.84, 4.07, 10.43], [3.84, 1.35, 10.43], [3.84, 0.0, 12.36], [5.76, 1.36, 12.36], [5.76, 4.07, 12.36], [5.76, 2.71, 14.28], [3.84, 4.07, 14.28], [3.84, 1.36, 14.28], [3.84, 0.0, 16.2], [5.76, 1.36, 16.2], [5.76, 4.07, 16.2], [5.76, 2.71, 18.12], [3.84, 4.07, 18.12], [3.84, 1.36, 18.12], [3.87, 10.84, 20.0], [5.76, 1.36, 20.0], [5.75, 4.1, 20.0], [5.76, 2.75, 21.85], [3.84, 4.01, 21.89], [4.03, 1.28, 22.07], [3.71, 10.7, 23.78], [7.09, 1.47, 25.3], [5.71, 3.86, 23.82], [5.76, 8.14, 6.77], [3.84, 9.43, 6.59], [3.84, 6.85, 6.59], [3.84, 5.43, 8.44], [5.76, 6.78, 8.55], [5.76, 9.5, 8.55], [5.76, 8.14, 10.47], [3.84, 9.5, 10.43], [3.84, 6.78, 10.43], [3.84, 5.43, 12.36], [5.76, 6.78, 12.36], [5.76, 9.5, 12.36], [5.76, 8.14, 14.28], [3.84, 9.5, 14.28], [3.84, 6.78, 14.28], [3.84, 5.43, 16.2], [5.76, 6.78, 16.2], [5.76, 9.5, 16.2], [5.76, 8.14, 18.12], [3.84, 9.5, 18.12], [3.84, 6.78, 18.12], [3.81, 5.41, 20.03], [5.75, 6.78, 20.19], [5.77, 9.48, 20.06], [5.77, 8.11, 22.09], [3.86, 9.42, 21.89], [3.63, 6.69, 22.13], [3.86, 5.23, 23.86], [5.74, 6.59, 23.78], [5.73, 9.77, 23.88], [6.12, 2.77, 43.12], [3.87, 1.65, 43.81], [2.67, 2.49, 41.63], [0.15, 1.56, 41.56], [3.94, 9.73, 39.44], [3.98, 1.57, 39.47], [2.67, 2.49, 37.35], [0.15, 1.56, 37.35], [6.51, 2.49, 35.24], [3.99, 1.56, 35.24], [2.67, 2.49, 33.12], [0.15, 1.56, 33.12], [6.49, 2.51, 31.01], [3.96, 1.59, 30.99], [2.64, 2.52, 28.81], [0.14, 1.57, 28.95], [6.46, 2.42, 26.84], [3.94, 1.6, 26.69], [1.01, 6.38, 43.12], [6.43, 5.26, 43.81], [5.23, 6.11, 41.63], [2.71, 5.18, 41.56], [6.5, 2.49, 39.44], [6.53, 5.18, 39.47], [5.23, 6.1, 37.35], [2.71, 5.18, 37.35], [1.39, 6.1, 35.24], [6.54, 5.18, 35.24], [5.23, 6.1, 33.12], [2.71, 5.18, 33.12], [1.41, 6.09, 30.97], [6.55, 5.19, 31.03], [5.24, 6.06, 28.88], [2.72, 5.21, 28.82], [1.27, 6.36, 26.89], [6.58, 5.1, 26.84], [3.57, 10.0, 43.12], [1.32, 8.88, 43.81], [0.11, 9.73, 41.63], [5.27, 8.79, 41.56], [1.39, 6.11, 39.44], [1.42, 8.8, 39.47], [0.11, 9.72, 37.35], [5.26, 8.79, 37.35], [3.95, 9.72, 35.24], [1.43, 8.79, 35.24], [0.11, 9.72, 33.12], [5.26, 8.79, 33.12], [3.93, 9.74, 31.02], [1.43, 8.78, 31.06], [0.09, 9.78, 28.98], [5.27, 8.77, 28.94], [3.54, 10.01, 27.44], [1.26, 8.99, 26.82]], "relaxed_positions_A": [[1.92, 2.71, 6.77], [0.0, 4.0, 6.59], [0.0, 1.43, 6.59], [0.0, 10.85, 8.44], [1.92, 1.35, 8.55], [1.92, 4.08, 8.55], [1.92, 2.71, 10.47], [0.0, 4.07, 10.43], [0.0, 1.35, 10.43], [0.0, 0.0, 12.36], [1.92, 1.36, 12.36], [1.92, 4.07, 12.36], [1.92, 2.71, 14.28], [0.0, 4.07, 14.28], [0.0, 1.36, 14.28], [0.0, 0.0, 16.2], [1.92, 1.36, 16.2], [1.92, 4.07, 16.2], [1.92, 2.71, 18.12], [0.0, 4.07, 18.12], [0.0, 1.36, 18.12], [7.66, 10.84, 20.05], [1.93, 1.33, 20.09], [1.91, 4.06, 20.02], [1.91, 2.65, 21.99], [7.66, 4.0, 21.86], [7.51, 1.27, 22.04], [0.13, 10.73, 23.93], [1.95, 1.13, 23.64], [1.91, 4.06, 23.69], [1.92, 8.14, 6.77], [0.0, 9.43, 6.59], [0.0, 6.85, 6.59], [0.0, 5.43, 8.44], [1.92, 6.78, 8.55], [1.92, 9.5, 8.55], [1.92, 8.14, 10.47], [0.0, 9.5, 10.43], [0.0, 6.78, 10.43], [0.0, 5.43, 12.36], [1.92, 6.78, 12.36], [1.92, 9.5, 12.36], [1.92, 8.14, 14.28], [0.0, 9.5, 14.28], [0.0, 6.78, 14.28], [0.0, 5.43, 16.2], [1.92, 6.78, 16.2], [1.92, 9.5, 16.2], [1.92, 8.14, 18.12], [0.0, 9.5, 18.12], [0.0, 6.78, 18.12], [0.01, 5.42, 20.03], [1.92, 6.78, 19.98], [1.92, 9.51, 20.0], [1.92, 8.15, 21.85], [0.0, 9.42, 21.92], [0.18, 6.7, 22.07], [7.62, 5.23, 23.82], [1.92, 6.21, 24.96], [1.99, 9.31, 23.73], [5.76, 2.71, 6.77], [3.84, 4.0, 6.59], [3.84, 1.43, 6.59], [3.84, 10.85, 8.44], [5.76, 1.35, 8.55], [5.76, 4.08, 8.55], [5.76, 2.71, 10.47], [3.84, 4.07, 10.43], [3.84, 1.35, 10.43], [3.84, 0.0, 12.36], [5.76, 1.36, 12.36], [5.76, 4.07, 12.36], [5.76, 2.71, 14.28], [3.84, 4.07, 14.28], [3.84, 1.36, 14.28], [3.84, 0.0, 16.2], [5.76, 1.36, 16.2], [5.76, 4.07, 16.2], [5.76, 2.71, 18.12], [3.84, 4.07, 18.12], [3.84, 1.36, 18.12], [3.87, 10.84, 20.02], [5.76, 1.36, 19.98], [5.75, 4.1, 19.99], [5.77, 2.74, 21.86], [3.84, 3.99, 21.87], [4.04, 1.26, 22.04], [3.72, 10.7, 23.78], [7.05, 1.54, 25.17], [5.71, 3.89, 23.77], [5.76, 8.14, 6.77], [3.84, 9.43, 6.59], [3.84, 6.85, 6.59], [3.84, 5.43, 8.44], [5.76, 6.78, 8.55], [5.76, 9.5, 8.55], [5.76, 8.14, 10.47], [3.84, 9.5, 10.43], [3.84, 6.78, 10.43], [3.84, 5.43, 12.36], [5.76, 6.78, 12.36], [5.76, 9.5, 12.36], [5.76, 8.14, 14.28], [3.84, 9.5, 14.28], [3.84, 6.78, 14.28], [3.84, 5.43, 16.2], [5.76, 6.78, 16.2], [5.76, 9.5, 16.2], [5.76, 8.14, 18.12], [3.84, 9.5, 18.12], [3.84, 6.78, 18.12], [3.82, 5.42, 20.05], [5.75, 6.79, 20.15], [5.77, 9.49, 20.03], [5.78, 8.12, 22.07], [3.86, 9.4, 21.86], [3.62, 6.67, 22.1], [3.86, 5.24, 23.89], [5.73, 6.59, 23.69], [5.75, 9.78, 23.79], [6.1, 2.79, 43.07], [3.85, 1.67, 43.76], [2.65, 2.52, 41.58], [0.13, 1.59, 41.51], [3.92, 9.76, 39.39], [3.95, 1.59, 39.42], [2.65, 2.51, 37.3], [0.13, 1.59, 37.3], [6.49, 2.51, 35.19], [3.96, 1.59, 35.19], [2.65, 2.51, 33.07], [0.13, 1.59, 33.07], [6.48, 2.52, 30.97], [3.95, 1.6, 30.93], [2.63, 2.51, 28.79], [0.13, 1.59, 28.87], [6.43, 2.43, 26.78], [3.9, 1.6, 26.62], [0.99, 6.41, 43.07], [6.41, 5.29, 43.76], [5.21, 6.14, 41.58], [2.69, 5.2, 41.51], [6.48, 2.52, 39.39], [6.51, 5.21, 39.42], [5.21, 6.13, 37.3], [2.68, 5.2, 37.3], [1.37, 6.13, 35.19], [6.52, 5.2, 35.19], [5.21, 6.13, 33.07], [2.68, 5.2, 33.07], [1.4, 6.1, 30.93], [6.53, 5.2, 30.98], [5.23, 6.07, 28.86], [2.7, 5.21, 28.76], [1.25, 6.37, 26.87], [6.54, 5.12, 26.79], [3.54, 10.03, 43.07], [1.29, 8.91, 43.76], [0.09, 9.75, 41.58], [5.25, 8.82, 41.51], [1.36, 6.14, 39.39], [1.4, 8.83, 39.42], [0.09, 9.75, 37.3], [5.24, 8.82, 37.3], [3.93, 9.75, 35.19], [1.4, 8.82, 35.19], [0.09, 9.75, 33.07], [5.24, 8.82, 33.07], [3.92, 9.76, 30.99], [1.41, 8.8, 31.0], [0.08, 9.8, 28.95], [5.26, 8.78, 28.89], [3.54, 10.01, 27.41], [1.24, 9.0, 26.77]], "largest_force_eV_per_A": 0.044}, "notes_on_the_results": {"known_limit": "The crystals have begun to react or mix, which the values include, where atoms have lost at least half of their shortest bonds to their own crystal and are bonded to the other: 1 F of CaF₂ (from Ca to Zn). Our DFT code often warns that a k-mesh, which is shifted off Γ, lacks the crystal's symmetry. For 107 bulk crystals with that warning, the HSE06 gaps were within 0.1 eV of VASP's. Its effect on the slabs is untested.", "warnings": ["The interface has rearranged, moving an atom of F in CaF₂ by 1.8 Å. The work includes that, and another search could end elsewhere."]}, "run_times": ["structure search with the learned potential PET-MAD and D3 (174 atoms): 472 s on 16 vCPUs (AMD EPYC).", "r²SCAN+rVV10 potentials and edges of a bulk crystal in our DFT code, 2 runs (2 to 3 atoms): 4 to 9 s each on 16 vCPUs (AMD EPYC, Intel Xeon).", "HSE06 band edges of a bulk crystal in our DFT code, 2 runs (2 to 3 atoms): 5 to 26 s each on 16 vCPUs (Intel Xeon).", "r²SCAN+rVV10 relaxation of a slab in our DFT code, 3 runs (54 to 174 atoms): 26 to 822 s each on 16 vCPUs (AMD EPYC, Intel Xeon).", "r²SCAN+rVV10 single point of a slab in our DFT code, 3 runs (54 to 174 atoms): 30 to 260 s each on 16 vCPUs (AMD EPYC, Intel Xeon)."]}